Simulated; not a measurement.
{"formula": "Sr5Si2P6", "space_group": "Pbam", "property": "lattice thermal conductivity", "of": {"temperature_K": 300}, "method": {"name": "the phonons' Boltzmann equation with three-phonon, four-phonon and isotope scattering, and wave-like tunnelling between branches, on forces from r²SCAN+rVV10", "program": "The DFT code, phono3py 4.13 and FourPhonon 1.3, with our own scripts for the force constants", "known_error": "In our test of r²SCAN near 300 K on 44 crystals that are bonded in three dimensions, it lay typically 13% above single crystals' measured values and 50% above polycrystals', and one in ten was off by a factor of 2."}, "notes": ["The crystal is taken as perfectly ordered, and any mixing of its elements on one kind of site, as in a solid solution, would usually lower the conductivity, and greatly if their masses differ widely.", "The conductivity is a mean over directions, for the perfect lattice as it is at 0 K, whether or not that survives to this temperature.", "The force constants were fitted to the forces in 54 randomly displaced supercells, with Born charges found by perturbation theory with r²SCAN.", "The strongest bonds set the cubic forces' share, which says little of a loosely held atom.", "The carriers' medians are weighted by the heat that each mode carries, and that of the free path needn't be the product of the other two. These medians follow whichever modes still carry the heat, so more scattering can raise them.", "The carriers' speed along a direction is only its part that way, and the figures that name no direction are of the mean.", "Branches are counted from the lowest at each wavevector.", "The phonons' mesh has 195 wavevectors, and a listed mode's share of the heat is that of all its equivalent wavevectors together. The modes nearest Γ also stand for the longer waves that the mesh misses, so their shares, and those of the lowest frequencies, depend on the mesh.", "Tunnelling between branches is in the conductivity, and is left out of the shares of the heat and of the medians.", "An element's sites are numbered in the order in which the structure lists them.", "Wavevectors q are in the reciprocal axes of the conventional cell."], "caution": "The crystal's structure or ground state is in some doubt; see the notes after the results.", "values": {"conductivity_W_per_m_K": 3.3, "conductivity_by_axis_W_per_m_K": {"a": 2.4, "b": 2.2, "c": 5.4}, "isotopically_pure_conductivity_W_per_m_K": 3.3, "conductivity_in_100_nm_grains_W_per_m_K": 2.4, "conductivity_by_axis_within_one_100_nm_grain_W_per_m_K": {"a": 1.6, "b": 1.4, "c": 4.2}, "frequency_below_which_heat_is_carried_in_100_nm_grains_cm-1": {"50%": 74, "90%": 203}, "percent_of_heat_by_the_lowest_three_branches_in_100_nm_grains": 37, "lattice_thermal_diffusivity_mm2_per_s": 2.2, "isochoric_heat_capacity_MJ_per_m3_K": 1.53, "heat_carriers": {"median_free_path_nm": 23, "median_speed_km_per_s": 2.5, "median_lifetime_ps": 9.3, "percent_of_heat_capacity_that_carries_half_the_heat": 1.3}, "heat_carriers_along_the_best_direction": {"median_speed_km_per_s": 1.9, "median_lifetime_ps": 6.4, "percent_of_heat_capacity_that_carries_half_the_heat": 2.4}, "heat_carriers_along_the_worst_direction": {"median_speed_km_per_s": 2.2, "median_lifetime_ps": 16, "percent_of_heat_capacity_that_carries_half_the_heat": 0.22}, "frequency_below_which_heat_is_carried_cm-1": {"50%": 57, "90%": 178}, "percent_of_heat_by_frequency_cm-1": {"0 to 25": 8, "25 to 50": 35, "50 to 75": 22, "75 to 100": 12, "100 to 125": 8, "125 to 150": 3, "150 to 175": 2, "175 to 200": 3, "200 to 225": 2, "225 to 250": 2, "over 250": 4}, "percent_of_heat_by_branch": {"1": 14, "2": 22, "3": 14, "4": 5, "5": 4, "6": 3, "7 to 78": 38}, "modes_that_carry_the_most_heat": [{"branch": 3, "at": "q = (0, 0, 1/13)", "equivalent_wavevectors": 2, "frequency_cm-1": 36, "speed_km_per_s": 5.4, "lifetime_ps": 39, "percent_of_heat": 4.1}, {"branch": 2, "at": "q = (1/5, 1/3, 1/13)", "equivalent_wavevectors": 8, "frequency_cm-1": 39, "speed_km_per_s": 3.2, "lifetime_ps": 24, "percent_of_heat": 3.1}, {"branch": 2, "at": "q = (1/5, 0, 0)", "equivalent_wavevectors": 2, "frequency_cm-1": 20, "speed_km_per_s": 3.5, "lifetime_ps": 82, "percent_of_heat": 2.9}, {"branch": 3, "at": "q = (0, 1/3, 0)", "equivalent_wavevectors": 2, "frequency_cm-1": 41, "speed_km_per_s": 4.8, "lifetime_ps": 22, "percent_of_heat": 2.5}, {"branch": 3, "at": "q = (1/5, 0, 0)", "equivalent_wavevectors": 2, "frequency_cm-1": 30, "speed_km_per_s": 5.2, "lifetime_ps": 29, "percent_of_heat": 2.3}, {"branch": 2, "at": "q = (1/5, 0, 1/13)", "equivalent_wavevectors": 4, "frequency_cm-1": 29, "speed_km_per_s": 3.3, "lifetime_ps": 33, "percent_of_heat": 2.2}, {"branch": 3, "at": "q = (1/5, 0, 1/13)", "equivalent_wavevectors": 4, "frequency_cm-1": 42, "speed_km_per_s": 4.8, "lifetime_ps": 15, "percent_of_heat": 2.1}, {"branch": 2, "at": "q = (0, 1/3, 0)", "equivalent_wavevectors": 2, "frequency_cm-1": 28, "speed_km_per_s": 3.4, "lifetime_ps": 36, "percent_of_heat": 2.0}], "heat_capacity_weighted_anharmonic_linewidth_percent_of_frequency": 1.5, "cubic_forces_at_classical_thermal_displacements_percent_of_harmonic": 19, "four_phonon_percent_of_heat_carrying_phonons_scattering": 5, "tunnelling_percent_of_conductivity": 5}, "structure": {"cell": {"a": 11.959, "b": 13.621, "c": 3.942}, "sites": [["Sr", "2a", 0, 0, 0], ["Sr", "4g", 0.1192, 0.2356, 0], ["Sr", "4g", 0.123, 0.5721, 0], ["Si", "4h", 0.2227, 0.9022, 0.5], ["P", "4g", 0.1471, 0.8199, 0], ["P", "4h", 0.09, 0.3957, 0.5], ["P", "4h", 0.1779, 0.0648, 0.5]], "relaxed_in": "r²SCAN+rVV10", "starting_structure": "a guess, made by putting other elements into another crystal's structure, and relaxing or resizing it with learned potentials"}, "ground_state": {"method": "r²SCAN+rVV10", "program": "dft", "energy_above_hull_meV_per_atom": 58, "magnetic_order": "none"}, "notes_on_the_results": {"notes": ["The conductivity would be 5% higher without four-phonon scattering, and 3% lower in the relaxation-time approximation.", "Our own correction for the longest sound waves, which phono3py's mesh samples poorly, gives 13% of the conductivity.", "The grains' walls are taken to scatter every phonon. The conductivity in grains includes 0.18 W/(m K) of tunnelling, which was calculated again with the walls' scattering added to the modes' widths. The values by axis within one grain include tunnelling.", "Tunnelling isn't calculated again for the mean values without four-phonon scattering and with one isotope of each element, but is held at 0.18 W/(m K).", "By the fitted force constants, the lowest optical mode at Γ is 50 cm⁻¹, moving the atoms mostly along c, with 76% of its kinetic energy on Sr (37% on Sr3 and 21% on Sr1) and 18% on P; and the lowest mode of the waves that double the cell, at q = (0, 1/2, 0), is 33 cm⁻¹, moving the atoms mostly along c, with 69% of its kinetic energy on Sr (28% on Sr3 and 25% on Sr2) and 24% on P. Under 40 cm⁻¹ the fit can be off by tens of cm⁻¹, and can hide a weak instability. A mode can be low because its atoms are heavy, so these shares needn't show which atom is held most loosely.", "A separate calculation of its harmonic spectrum, by frozen waves, found no imaginary mode at its own wavevectors.", "The remaining notes are on the crystal's structure and ground state.", "In r²SCAN+rVV10, a gap as narrow as this crystal's is often half the real one, or less."]}, "run_times": {"this_property": ["Drawing of randomly displaced supercells: 2 s on 4 vCPUs (AMD EPYC).", "r²SCAN+rVV10 single point, 58 runs: from 17 s (78 atoms, 2×2×2 k-mesh) to 2.3 min (130 atoms, 18 k-points) on 16 vCPUs, summing to 55 min.", "r²SCAN DFPT permittivity and Born charges with their ground state (26 atoms, 56 k-points, further k-points of its own for the field's response): 3.2 min on 16 vCPUs (Intel Xeon).", "phono3py and FourPhonon, phonon Boltzmann transport with three-phonon scattering and randomly sampled four-phonon processes, after a fit of force constants to given forces (26 atoms, 195 three-phonon q-points): 4.7 min on 16 vCPUs (AMD EPYC).", "Together these used 17 vCPU-hours."]}}